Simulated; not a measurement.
{"series": "Clusters of 2 atoms on bare IrO₂(110)", "what_changes": "the metal", "about": "These values are gathered from the members' own records, and the series may have further members that aren't given here. A pair of members is compared in the methods that have both. The methods disagree on it if two put it in opposite orders, each by more than any stated margin, and it's otherwise too close to tell if one is within that margin. Signs are counted likewise. A percentage is null where the mean size is within the margin. Agreement between methods doesn't show that they're right.", "quantities": [{"quantity": "heaped less flat, for the whole cluster (positive if flat is lower), in eV", "methods_and_checks": ["Slab DFT in our DFT code, on the lowest flat and heaped clusters that a search with learned potentials and DFT found. Each semilocal method relaxed those, and any hybrid's or VASP's values are single points. A positive binding is a gain. One that breaks or much stretches a bond of the slab counts as reacted, and is used only where no other was found, or where most clusters react. A cluster is heaped if an atom sits on top of others, or stands over 1.2 Å above one and clearly further from the slab, so an upright one counts. Any other is called flat, and can be tilted, puckered or even three-dimensional. Either may be a saddle. This method missed our own marks against measurements. In r²SCAN+rVV10, dimers' binding on metals had a median error of 47% (0.09 eV; always guessing the measured median gives 34%), too strong in 6 of 14, with the right sign in 10 of 11 changes over 0.1 eV. Lone atoms' binding, nearly all on metals, had a median error of 26% (0.53 eV; always guessing the measured median gives 15%), too strong in 21 of 26, with the right sign in 48 of 62 changes over 0.1 eV. Whether the flat cluster of six is the lower gave the observed wetting in 50 of 59 pairs, and wrongly said 'wets' in 9 and 'does not wet' in 0, while guessing that metals alone are wetted gets 50. No nitride, silica or passivated face was among these. The search can miss a form's lowest cluster, and the slab, its mesh or a sheet's cell can be too small. A search of twice the effort from another seed, on 25 random pairs whose surface mostly stays intact, ended over 0.1 eV lower for 8 of 129 structures and as much higher for 1 (by at most 1.2 eV, or 11% of that one's binding against free atoms). It found 6 forms that the first hadn't, and missed 3. With a denser mesh (and a metal one layer thicker) or a wider sheet, the binding per atom of 12 clusters of four against free atoms moved by at most 0.09 eV (2%). Heaped less flat moved by at most 0.11 eV (10% of its mean size), but for one case whose new search missed the lowest heap, by 2.0 eV."], "members": [{"member": "Co", "note": "Its own record lists doubts.", "r²SCAN+rVV10": 2.8, "RPBE": 1.87}, {"member": "Ir", "note": "Its own record lists doubts.", "r²SCAN+rVV10": 2.33, "RPBE": 1.44, "PBEsol": 2.07}, {"member": "Rh", "note": "Its own record lists doubts.", "r²SCAN+rVV10": 3.63, "RPBE": 2.92, "PBEsol": 3.61}], "agreement": {"margin": 0.05, "RPBE against r²SCAN+rVV10": {"on_each_member's_sign": {"agree": 3, "disagree": 0}, "on_each_pair's_order": {"agree": 3, "disagree": 0}, "mean_difference": -0.843, "mean_absolute_difference_as_percent_of_the_mean_size": 28.9, "mean_absolute_difference_in_changes_between_members_as_percent_of_their_mean_size": 16.9}, "PBEsol against r²SCAN+rVV10": {"on_each_member's_sign": {"agree": 2, "disagree": 0}, "on_each_pair's_order": {"agree": 1, "disagree": 0}, "mean_difference": -0.14, "mean_absolute_difference_as_percent_of_the_mean_size": 4.7, "mean_absolute_difference_in_changes_between_members_as_percent_of_their_mean_size": 18.5}}}, {"quantity": "binding per atom, against lone adatoms, in eV", "methods_and_checks": ["Slab DFT in our DFT code, on the lowest flat and heaped clusters that a search with learned potentials and DFT found. Each semilocal method relaxed those, and any hybrid's or VASP's values are single points. A positive binding is a gain. One that breaks or much stretches a bond of the slab counts as reacted, and is used only where no other was found, or where most clusters react. A cluster is heaped if an atom sits on top of others, or stands over 1.2 Å above one and clearly further from the slab, so an upright one counts. Any other is called flat, and can be tilted, puckered or even three-dimensional. Either may be a saddle. This method missed our own marks against measurements. In r²SCAN+rVV10, dimers' binding on metals had a median error of 47% (0.09 eV; always guessing the measured median gives 34%), too strong in 6 of 14, with the right sign in 10 of 11 changes over 0.1 eV. Lone atoms' binding, nearly all on metals, had a median error of 26% (0.53 eV; always guessing the measured median gives 15%), too strong in 21 of 26, with the right sign in 48 of 62 changes over 0.1 eV. Whether the flat cluster of six is the lower gave the observed wetting in 50 of 59 pairs, and wrongly said 'wets' in 9 and 'does not wet' in 0, while guessing that metals alone are wetted gets 50. No nitride, silica or passivated face was among these. The search can miss a form's lowest cluster, and the slab, its mesh or a sheet's cell can be too small. A search of twice the effort from another seed, on 25 random pairs whose surface mostly stays intact, ended over 0.1 eV lower for 8 of 129 structures and as much higher for 1 (by at most 1.2 eV, or 11% of that one's binding against free atoms). It found 6 forms that the first hadn't, and missed 3. With a denser mesh (and a metal one layer thicker) or a wider sheet, the binding per atom of 12 clusters of four against free atoms moved by at most 0.09 eV (2%). Heaped less flat moved by at most 0.11 eV (10% of its mean size), but for one case whose new search missed the lowest heap, by 2.0 eV."], "members": [{"member": "Co", "note": "Its own record lists doubts.", "r²SCAN+rVV10": 0.31, "RPBE": 0.21}, {"member": "Cu", "note": "Its own record lists doubts.", "r²SCAN+rVV10": 0.45, "RPBE": 0.34, "PBEsol": 0.42}, {"member": "Ir", "note": "Its own record lists doubts.", "r²SCAN+rVV10": 0.99, "RPBE": 0.97, "PBEsol": 1.16}, {"member": "Mo", "note": "A reacted structure lies 1.8 eV lower in r²SCAN+rVV10. Its own record lists doubts.", "r²SCAN+rVV10": 0.38, "RPBE": 0.47, "PBEsol": 0.63}, {"member": "Rh", "note": "Its own record lists doubts.", "r²SCAN+rVV10": 0.5, "RPBE": 0.55, "PBEsol": 0.73}, {"member": "Ru", "note": "Its own record lists doubts.", "r²SCAN+rVV10": 0.77, "RPBE": 0.91, "PBEsol": 0.92}, {"member": "W", "note": "Its own record lists doubts.", "r²SCAN+rVV10": 0.44}], "agreement": {"margin": 0.04, "RPBE against r²SCAN+rVV10": {"on_each_member's_sign": {"agree": 6, "disagree": 0}, "on_each_pair's_order": {"agree": 14, "disagree": 1}, "mean_difference": 0.00833, "mean_absolute_difference_as_percent_of_the_mean_size": 15.0, "mean_absolute_difference_in_changes_between_members_as_percent_of_their_mean_size": 40.9}, "PBEsol against r²SCAN+rVV10": {"on_each_member's_sign": {"agree": 5, "disagree": 0}, "on_each_pair's_order": {"agree": 9, "disagree": 1}, "mean_difference": 0.154, "mean_absolute_difference_as_percent_of_the_mean_size": 26.9, "mean_absolute_difference_in_changes_between_members_as_percent_of_their_mean_size": 41.6}}}, {"quantity": "energy per atom over the bulk metal, in eV", "methods_and_checks": ["Slab DFT in our DFT code, on the lowest flat and heaped clusters that a search with learned potentials and DFT found. Each semilocal method relaxed those, and any hybrid's or VASP's values are single points. A positive binding is a gain. One that breaks or much stretches a bond of the slab counts as reacted, and is used only where no other was found, or where most clusters react. A cluster is heaped if an atom sits on top of others, or stands over 1.2 Å above one and clearly further from the slab, so an upright one counts. Any other is called flat, and can be tilted, puckered or even three-dimensional. Either may be a saddle. This method missed our own marks against measurements. In r²SCAN+rVV10, dimers' binding on metals had a median error of 47% (0.09 eV; always guessing the measured median gives 34%), too strong in 6 of 14, with the right sign in 10 of 11 changes over 0.1 eV. Lone atoms' binding, nearly all on metals, had a median error of 26% (0.53 eV; always guessing the measured median gives 15%), too strong in 21 of 26, with the right sign in 48 of 62 changes over 0.1 eV. Whether the flat cluster of six is the lower gave the observed wetting in 50 of 59 pairs, and wrongly said 'wets' in 9 and 'does not wet' in 0, while guessing that metals alone are wetted gets 50. No nitride, silica or passivated face was among these. The search can miss a form's lowest cluster, and the slab, its mesh or a sheet's cell can be too small. A search of twice the effort from another seed, on 25 random pairs whose surface mostly stays intact, ended over 0.1 eV lower for 8 of 129 structures and as much higher for 1 (by at most 1.2 eV, or 11% of that one's binding against free atoms). It found 6 forms that the first hadn't, and missed 3. With a denser mesh (and a metal one layer thicker) or a wider sheet, the binding per atom of 12 clusters of four against free atoms moved by at most 0.09 eV (2%). Heaped less flat moved by at most 0.11 eV (10% of its mean size), but for one case whose new search missed the lowest heap, by 2.0 eV."], "members": [{"member": "Co", "note": "Its own record lists doubts.", "r²SCAN+rVV10": 0.56, "RPBE": 1.03}, {"member": "Cu", "note": "Its own record lists doubts.", "r²SCAN+rVV10": 0.34, "RPBE": 0.33, "PBEsol": 0.51}, {"member": "Ir", "note": "Its own record lists doubts.", "r²SCAN+rVV10": 2.19, "RPBE": 2.1, "PBEsol": 2.49}, {"member": "Mo", "note": "A reacted structure lies 1.8 eV lower in r²SCAN+rVV10. Its own record lists doubts.", "r²SCAN+rVV10": 0.54, "RPBE": 0.86, "PBEsol": 0.83}, {"member": "Rh", "note": "Its own record lists doubts.", "r²SCAN+rVV10": 1.33, "RPBE": 1.27, "PBEsol": 1.66}, {"member": "Ru", "note": "Its own record lists doubts.", "r²SCAN+rVV10": 1.6, "RPBE": 1.67, "PBEsol": 2.06}, {"member": "W", "note": "Its own record lists doubts.", "r²SCAN+rVV10": 1.04, "RPBE": 1.26, "PBEsol": 1.25}], "agreement": {"margin": 0.04, "RPBE against r²SCAN+rVV10": {"on_each_member's_sign": {"agree": 7, "disagree": 0}, "on_each_pair's_order": {"agree": 19, "disagree": 0, "too_close_to_tell": 2}, "mean_difference": 0.131, "mean_absolute_difference_as_percent_of_the_mean_size": 16.3, "mean_absolute_difference_in_changes_between_members_as_percent_of_their_mean_size": 31.6}, "PBEsol against r²SCAN+rVV10": {"on_each_member's_sign": {"agree": 6, "disagree": 0}, "on_each_pair's_order": {"agree": 15, "disagree": 0}, "mean_difference": 0.293, "mean_absolute_difference_as_percent_of_the_mean_size": 25.0, "mean_absolute_difference_in_changes_between_members_as_percent_of_their_mean_size": 14.3}}}]}